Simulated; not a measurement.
{"material": "amorphous Si₅₆Mg₃₂Sc₁₂ oxynitride with 28% N", "family": "silicate, aluminate and oxynitride glasses", "design": {"Al": 0, "Mg": 32, "Sr": 0, "La": 0, "Y": 0, "Sc": 12, "Ta": 0, "Ti": 0, "nitrogen": 28}, "nominal_atomic_percent": {"Si": 23.13, "Mg": 13.22, "Sc": 4.96, "O": 42.26, "N": 16.43}, "method": "One small cell of this glass, which a learned potential quenched from the melt. r²SCAN in the DFT code relaxed the atoms without spin, in a cell whose volume the potential had set, and HSE06 was run on the result. A gap lies between a cell's highest filled and lowest empty levels at Γ, so tail and defect states count. The formation energy is from the elements' crystals and O₂ and N₂ molecules, with no correction. The quench is many orders of magnitude faster than any real melt's, and the glass has no hydrogen or pores, so a deposited film may be denser or lighter. This composition may crystallise, unmix or lose nitrogen when it is really melted.", "check_against_measurements": "None of these values has been checked against measurements.", "atoms_in_the_cell": {"Mg": 11, "N": 14, "O": 34, "Sc": 4, "Si": 19}, "shows_crystalline_order": false, "formation_energy_ev_per_atom": -2.433, "r2scan_gap_ev": 3.302, "hse06_gap_ev": 4.416, "relaxation": {"converged": true, "steps": 6, "energy_change_ev": -0.111, "largest_force_left_ev_per_angstrom": 0.047}, "structure_from_the_learned_potential": {"cubic_cell_side_angstrom": 10.023, "positions_angstrom": {"Mg": [[0.183, 6.429, 8.426], [2.651, 5.871, 7.432], [5.408, 4.216, 2.118], [0.504, 5.914, 3.492], [2.189, 3.489, 2.681], [0.278, 0.208, 3.97], [4.491, 0.391, 1.578], [9.814, 2.993, 4.327], [3.8, 9.327, 6.008], [5.314, 2.141, 4.417], [9.416, 2.359, 1.27]], "N": [[8.544, 5.882, 9.744], [6.44, 7.461, 8.586], [8.754, 9.065, 3.127], [0.8, 1.984, 2.806], [2.738, 7.226, 1.659], [6.707, 8.047, 4.98], [8.628, 6.268, 3.948], [2.525, 9.719, 2.452], [3.572, 4.349, 1.197], [7.089, 3.622, 0.937], [4.093, 7.945, 4.147], [0.527, 1.663, 7.743], [6.024, 9.206, 2.342], [1.608, 9.751, 5.763]], "O": [[8.213, 0.459, 7.593], [5.948, 5.355, 3.605], [2.387, 6.22, 9.507], [4.155, 7.361, 7.089], [1.575, 3.221, 9.793], [1.412, 7.645, 4.13], [8.921, 7.989, 8.267], [5.546, 2.129, 2.411], [1.225, 8.478, 9.497], [3.719, 3.28, 3.991], [9.298, 8.319, 5.592], [3.994, 3.045, 8.781], [5.096, 0.263, 4.759], [9.145, 3.248, 9.42], [3.262, 0.7, 7.49], [8.032, 3.619, 3.929], [9.376, 1.322, 5.255], [5.71, 1.231, 10.0], [5.48, 9.523, 7.469], [6.814, 4.176, 8.362], [1.362, 4.36, 4.452], [5.86, 2.625, 6.388], [2.253, 2.524, 5.998], [0.865, 4.624, 7.763], [3.546, 5.01, 5.938], [8.11, 8.685, 0.473], [6.897, 5.09, 5.866], [1.267, 7.118, 6.824], [0.502, 0.751, 0.607], [3.018, 1.706, 1.019], [3.951, 8.505, 9.52], [7.868, 1.045, 1.443], [1.14, 5.074, 1.851], [8.456, 3.091, 6.76]], "Sc": [[9.732, 9.733, 9.158], [5.039, 1.528, 8.056], [7.412, 8.681, 6.958], [5.047, 6.385, 5.246]], "Si": [[0.945, 8.196, 5.703], [2.467, 5.622, 1.113], [6.962, 3.745, 6.821], [5.556, 8.92, 3.95], [1.892, 1.113, 6.743], [4.99, 8.153, 8.274], [7.469, 5.087, 4.212], [2.752, 3.82, 5.18], [6.561, 2.046, 1.118], [7.85, 7.368, 9.443], [1.657, 0.95, 1.753], [0.555, 3.272, 8.552], [7.848, 4.357, 9.652], [9.073, 1.578, 6.795], [2.732, 8.188, 3.115], [2.561, 7.844, 0.056], [8.307, 7.895, 4.258], [3.165, 3.107, 0.094], [7.651, 9.43, 1.927]]}}, "structure_relaxed_by_dft": {"cubic_cell_side_angstrom": 10.023, "positions_angstrom": {"Mg": [[0.11, 6.37, 8.327], [2.664, 5.892, 7.445], [5.399, 4.209, 2.145], [0.487, 5.932, 3.489], [2.173, 3.505, 2.682], [0.222, 0.208, 3.948], [4.498, 0.379, 1.578], [9.813, 2.984, 4.331], [3.808, 9.324, 6.024], [5.287, 2.136, 4.411], [9.383, 2.348, 1.279]], "N": [[8.536, 5.863, 9.7], [6.464, 7.476, 8.544], [8.748, 9.05, 3.124], [0.793, 1.979, 2.792], [2.755, 7.214, 1.663], [6.692, 8.079, 4.99], [8.613, 6.265, 3.968], [2.528, 9.718, 2.462], [3.566, 4.338, 1.199], [7.12, 3.61, 0.969], [4.102, 7.932, 4.15], [0.55, 1.687, 7.737], [6.019, 9.198, 2.341], [1.627, 9.756, 5.76]], "O": [[8.248, 0.478, 7.629], [5.954, 5.352, 3.639], [2.382, 6.232, 9.502], [4.136, 7.38, 7.11], [1.571, 3.266, 9.814], [1.423, 7.645, 4.123], [8.941, 7.99, 8.263], [5.541, 2.12, 2.412], [1.297, 8.545, 9.485], [3.711, 3.318, 3.979], [9.304, 8.341, 5.585], [3.974, 3.063, 8.766], [5.037, 0.265, 4.732], [9.15, 3.246, 9.415], [3.259, 0.691, 7.521], [8.035, 3.607, 3.934], [9.371, 1.317, 5.265], [5.692, 1.245, 10.007], [5.474, 9.54, 7.462], [6.794, 4.119, 8.385], [1.345, 4.351, 4.458], [5.864, 2.613, 6.397], [2.301, 2.496, 5.972], [0.862, 4.608, 7.736], [3.528, 5.019, 5.941], [8.114, 8.667, 0.46], [6.908, 5.075, 5.888], [1.258, 7.106, 6.806], [0.509, 0.761, 0.585], [3.027, 1.692, 0.995], [3.993, 8.489, 9.544], [7.858, 1.023, 1.44], [1.139, 5.094, 1.859], [8.466, 3.098, 6.766]], "Sc": [[9.754, 9.718, 9.183], [5.028, 1.553, 8.069], [7.414, 8.725, 6.973], [5.044, 6.393, 5.24]], "Si": [[0.948, 8.209, 5.698], [2.459, 5.615, 1.095], [6.963, 3.735, 6.832], [5.551, 8.933, 3.946], [1.906, 1.115, 6.749], [5.001, 8.167, 8.272], [7.481, 5.071, 4.233], [2.741, 3.829, 5.174], [6.56, 2.037, 1.13], [7.867, 7.363, 9.42], [1.668, 0.945, 1.748], [0.557, 3.27, 8.56], [7.844, 4.336, 9.658], [9.085, 1.591, 6.801], [2.746, 8.181, 3.114], [2.589, 7.847, 0.061], [8.291, 7.89, 4.267], [3.162, 3.102, 0.095], [7.641, 9.408, 1.922]]}}, "run_times": ["a learned potential's quench at 7 K/ps in LAMMPS, 4 melts to a run, 4 runs (402 atoms): 4,451 to 5,647 s each on 4 vCPUs (AMD EPYC).", "a learned potential's quench of 6 small cells in LAMMPS (82 atoms): 231 s on 4 vCPUs (AMD EPYC).", "r²SCAN relaxation, 6 runs (78 to 82 atoms): 29 to 76 s each on 16 vCPUs (Intel Xeon).", "r²SCAN single point, 6 runs (78 to 82 atoms): 4 to 16 s each on 16 vCPUs (AMD EPYC, Intel Xeon).", "HSE06 single point, 6 runs (78 to 82 atoms): 22 to 38 s each on 16 vCPUs (Intel Xeon)."]}